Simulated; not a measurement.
{"property": "nucleation of a metal on a surface: a small cluster, flat against heaped", "metal": "Au", "atoms": 4, "substrate": "bare TiN(111), ending in Ti", "series": ["Au clusters on bare TiN(111), ending in Ti, by the number of atoms", "Clusters of 4 atoms on bare TiN(111), ending in Ti, by the metal", "Clusters of 4 Au atoms, by the substrate"], "slab": "The slab was cut from the bulk crystal, with 7 atomic layers, of which 4 are Ti. The lowest 3 are held at the bulk's places. A held layer of O covers its back. Its cell has 96 atoms. This slab's lowest state is magnetic in r²SCAN+rVV10, and more weakly so in RPBE, which wasn't checked against a measurement.", "method": "Plane-wave PAW DFT, with a dipole correction, a 3×3 k-mesh and 0.15 eV of Gaussian smearing, from which the energies are extrapolated to none. PBEsol (cutoff 510 eV) chose the structures. r²SCAN+rVV10 (570 eV) and RPBE (510 eV) relaxed those again wherever they give a value, with no wider search. All are on r²SCAN+rVV10's lattice. In the DFT code each final energy had a search for lower electronic states with collinear spins, which doesn't try every magnetic order. There is no spin–orbit, zero-point or thermal term, and no vibrations were calculated. The free atom is in each method's lowest state, which needn't be the real atom's.", "search": "The learned potentials PET-MAD-S v1.6.0 and PET-OMat-S v1.0.0 (with D3) and a third one relaxed 450 random, grown and altered starts, and any that split or came within 4.3 Å of its periodic image was dropped. PBEsol at 450 eV on a 2×2 k-mesh shifted off Γ began to relax 18 of their low structures, and went on with 8, of which 4 had the full settings. A potential also chose some of the relaxations' steps, but every structure here ends on DFT's own forces (at most 0.06 eV/Å, or 0.08 in the other relaxed methods).", "definitions": "A cluster is heaped if an atom sits on top of others, or stands over 1.2 Å above one and clearly further from the slab, so an upright one counts. Any other is called flat, and can be tilted, puckered or even three-dimensional. Either may be a saddle. One under which a bond of the slab has parted counts apart, as reacted. Reactions, alloying and defects weren't searched for. But for their difference, the energies are of the lower of flat and heaped, and a positive binding is a gain.", "known_errors": "This method missed our own marks against measurements. In r²SCAN+rVV10, dimers' binding on metals had a median error of 47% (0.09 eV; always guessing the measured median gives 34%), too strong in 6 of 14, with the right sign in 10 of 11 changes over 0.1 eV. Lone atoms' binding, nearly all on metals, had a median error of 26% (0.53 eV; always guessing the measured median gives 15%), too strong in 21 of 26, with the right sign in 48 of 62 changes over 0.1 eV. Whether the flat cluster of six is the lower gave the observed wetting in 50 of 59 pairs, and wrongly said 'wets' in 9 and 'does not wet' in 0, while guessing that metals alone are wetted gets 50. No nitride, silica or passivated face was among these. A search of twice the effort from another seed, on 25 random pairs of this sort, ended over 0.1 eV lower for 8 of 129 structures and as much higher for 1 (by at most 1.2 eV, or 11% of that one's binding against free atoms). It found 6 forms that the first hadn't, and missed 3. With a denser mesh (and a metal one layer thicker) or a wider sheet, the binding per atom of 12 clusters of four against free atoms moved by at most 0.09 eV (2%). Heaped less flat moved by at most 0.11 eV (10% of its mean size), but for one case whose new search missed the lowest heap, by 2.0 eV.", "doubts": ["Some of these results are doubtful; see the notes after them."], "energies_eV": {"heaped less flat, for the whole cluster (positive if flat is lower)": {"PBEsol": 1.51, "r²SCAN+rVV10": 1.55, "RPBE": 1.32}, "binding per atom, against lone adatoms": {"PBEsol": 0.08, "r²SCAN+rVV10": 0.11, "RPBE": -0.01}, "binding of the last atom, against a lone adatom": {"PBEsol": 0.11, "r²SCAN+rVV10": 0.17, "RPBE": 0.05}, "energy per atom over the bulk metal": {"PBEsol": -0.87, "r²SCAN+rVV10": -0.83, "RPBE": -1.12}, "binding per atom, against free atoms": {"PBEsol": 4.61, "r²SCAN+rVV10": 4.65, "RPBE": 3.57}, "binding against two clusters, of 2 and 2 atoms": {"PBEsol": 0.15, "r²SCAN+rVV10": 0.22, "RPBE": -0.01}}, "agreement_on_the_sign": {"heaped less flat, for the whole cluster (positive if flat is lower)": "all 3 methods agree", "binding per atom, against lone adatoms": "too close to tell, as a value is within 0.04 eV of zero"}, "structures_in_PBEsol": {"surface_cell_ang": [[10.35, 0.0], [-5.17, 8.96]], "flat": {"shape": "planar", "raised_atoms": 0, "distances_between_neighbours_ang": [2.94, 2.94, 3.11, 3.12], "each_atom's_nearest_in_the_slab_ang": ["Ti 2.60, Ti 2.69, Ti 2.70", "Ti 2.58, Ti 2.70, Ti 2.73", "Ti 2.59, Ti 2.69, Ti 2.71", "Ti 2.58, Ti 2.70, Ti 2.73"], "heights_over_the_clean_slab's_highest_atom_but_H_ang": [2.02, 2.02, 2.03, 2.02], "largest_move_of_a_slab_atom_but_H_ang": 0.05, "bader_charge_e": -3.07, "atoms'_Hirshfeld_moments_muB": [0.0, 0.0, 0.0, 0.0], "moment_of_the_cell_muB": 2.9, "work_function_eV": 4.25, "binding_within_the_cluster_lifted_off_and_frozen_eV": 4.66, "binding_of_that_frozen_cluster_to_the_slab_eV": 13.76, "distance_to_its_periodic_image_ang": 6.4, "atoms_from_its_middle_ang": ["Au -1.56 1.47 0.00", "Au 1.56 1.47 0.00", "Au -1.56 -1.47 0.00", "Au 1.56 -1.47 0.00"], "nearest_slab_atoms_ang": ["Ti 0.01 -1.51 -2.07", "Ti 0.01 1.51 -2.07", "Ti -2.58 0.00 -2.00", "Ti 2.61 0.00 -2.01", "Ti -2.57 2.98 -2.01", "Ti -2.57 -2.98 -2.01", "Ti 2.60 2.99 -2.01", "Ti 2.60 -3.00 -2.01", "N -1.73 1.50 -3.15", "N -1.73 -1.50 -3.15"]}, "heaped": {"shape": "three-dimensional", "raised_atoms": 1, "distances_between_neighbours_ang": [2.71, 2.71, 2.71, 3.07, 3.07, 3.07], "each_atom's_nearest_in_the_slab_ang": ["Ti 2.66, Ti 2.66, Ti 2.70", "Ti 2.67, Ti 2.67, Ti 2.70", "Ti 2.67, Ti 2.67, Ti 2.70", "Ti 4.09"], "heights_over_the_clean_slab's_highest_atom_but_H_ang": [2.06, 2.06, 2.06, 4.12], "largest_move_of_a_slab_atom_but_H_ang": 0.02, "bader_charge_e": -2.47, "atoms'_Hirshfeld_moments_muB": [0.0, 0.0, 0.0, 0.0], "moment_of_the_cell_muB": 2.8, "work_function_eV": 4.62, "binding_within_the_cluster_lifted_off_and_frozen_eV": 5.55, "binding_of_that_frozen_cluster_to_the_slab_eV": 11.37, "distance_to_its_periodic_image_ang": 7.8, "atoms_from_its_middle_ang": ["Au -0.89 -1.54 -0.51", "Au -0.88 1.54 -0.51", "Au 1.77 0.00 -0.51", "Au 0.00 0.00 1.54"], "nearest_slab_atoms_ang": ["Ti -2.58 -1.50 -2.57", "Ti -0.01 -2.99 -2.57", "Ti 2.59 -1.48 -2.57", "Ti -2.58 1.50 -2.57", "Ti 2.59 1.49 -2.57", "Ti -0.01 2.99 -2.57", "Ti 0.00 0.00 -2.55"]}}, "lone_adatom": {"binding_against_the_free_atom_eV": {"PBEsol": 4.52, "r²SCAN+rVV10": 4.54, "RPBE": 3.59}, "in_PBEsol": {"each_atom's_nearest_in_the_slab_ang": ["Ti 2.64, Ti 2.64, Ti 2.64"], "heights_over_the_clean_slab's_highest_atom_but_H_ang": [1.99], "largest_move_of_a_slab_atom_but_H_ang": 0.02, "bader_charge_e": -0.86, "atoms'_Hirshfeld_moments_muB": [0.1], "moment_of_the_cell_muB": 5.7, "work_function_eV": 4.45}}, "free_atom's_unpaired_electrons": {"PBEsol": 1.0, "r²SCAN+rVV10": 1.0, "RPBE": 1.0}, "bulk_metal_cohesive_energy_eV": {"PBEsol": 3.73, "r²SCAN+rVV10": 3.82, "RPBE": 2.46}, "clean_slab_in_PBEsol": {"work_function_eV": 4.6}, "other_runs": "Those of the lone adatom, the clean slab and the other references are in this pair's record of two atoms, and each smaller cluster's in its own.", "notes_on_the_results": {"doubts": ["The program questioned the state or energy of the lone adatom in PBEsol (unconfirmed_state), the lone adatom in RPBE (unconfirmed_state), the flat cluster of 3 in r²SCAN+rVV10 (unconfirmed_state), the heaped cluster of 3 in PBEsol (unconfirmed_state), the heaped cluster of 3 in r²SCAN+rVV10 (unconfirmed_state), the heaped cluster of 3 in RPBE (unconfirmed_state), the heaped cluster in r²SCAN+rVV10 (unconfirmed_state) and the heaped cluster in RPBE (unconfirmed_state).", "The clean slab is magnetic in PBEsol, r²SCAN+rVV10 and RPBE, which may be an artefact, and the energies there include whatever of that magnetism the metal quenches."]}, "run_times": ["relaxations with a learned potential, and not DFT, 5 runs (100 atoms): 1 to 10 s each on one shared H100.", "search for a cluster's structures on the learned potential PET-MAD-S v1.6.0 (100 atoms): 463 s on 8 vCPUs (AMD EPYC).", "search for a cluster's structures on the learned potential PET-OMat-S v1.0.0 (100 atoms): 345 s on 8 vCPUs (Intel Xeon).", "PBEsol points of a first look at a cluster, in the DFT code, 7 runs (100 atoms): 118 to 271 s each on 16 vCPUs (AMD EPYC).", "PBEsol points of a first look at a cluster (first steps chosen on PET-MAD-S v1.6.0, corrected to them), in the DFT code, 4 runs (100 atoms): 111 to 248 s each on 16 vCPUs (AMD EPYC).", "PBEsol points of a first look at a cluster (first steps chosen on PET-OMat-S v1.0.0, corrected to them), in the DFT code, 7 runs (100 atoms): 153 to 312 s each on 16 vCPUs (AMD EPYC, Intel Xeon).", "PBEsol points that relax a cluster (first steps chosen on PET-MAD-S v1.6.0, corrected to them), in the DFT code (100 atoms): 113 s on 16 vCPUs (AMD EPYC).", "PBEsol points that relax a cluster (first steps chosen on PET-OMat-S v1.0.0, corrected to them), in the DFT code, 2 runs (100 atoms): 708 to 761 s each on 16 vCPUs (AMD EPYC).", "PBEsol points that relax a cluster, with the search for lower states (first steps chosen on PET-OMat-S v1.0.0, corrected to them), in the DFT code, 2 runs (100 atoms): 428 to 1,020 s each on 32 vCPUs (AMD EPYC, Intel Xeon).", "PBEsol points that relax a cluster, with the search for lower states (first steps chosen on PET-MAD-S v1.6.0, corrected to them), in the DFT code, 2 runs (100 atoms): 405 to 531 s each on 32 vCPUs (AMD EPYC, Intel Xeon).", "r²SCAN+rVV10 points that relax a cluster, with the search for lower states (first steps chosen on PET-OMat-S v1.0.0, corrected to them), in the DFT code, 2 runs (100 atoms): 1,178 to 1,483 s each on 32 vCPUs (AMD EPYC).", "RPBE points that relax a cluster, with the search for lower states (first steps chosen on PET-OMat-S v1.0.0, corrected to them), in the DFT code, 2 runs (100 atoms): 518 to 1,353 s each on 32 vCPUs (AMD EPYC).", "PBEsol single points of a cluster lifted off its slab, with the search for lower states, in the DFT code, 2 runs (4 atoms): 27 to 32 s each on 8 vCPUs (AMD EPYC)."]}